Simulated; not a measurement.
{"title": "Ordered monolayers of R–SH (R = undecyl) on bare Ag(111)", "method": "Plane-wave PAW DFT in VASP 6.6.1, at 0 K with no vibrations. rev-vdW-DF2 relaxed the structures, and r²SCAN+rVV10, optB88-vdW and BEEF-vdW are single points on those. The three vdW-DFs use VASP's recommended PAW datasets at 500 eV, and r²SCAN+rVV10 harder ones at 600 eV. The single points have real-space projectors, a dipole correction and on a metal a finer mesh of k-points than the relaxations. Smearing is Gaussian, of 0.15 eV on a metal and otherwise 0.03, and energies are extrapolated to none. At each density, rigid molecules with extended chains were packed from random starts, the learned potential PET-MAD-S with D3 relaxed and varied the best of those, and DFT relaxed the lowest few. The free molecule is the lowest of up to four conformers, with its chain extended.", "known_errors": "This kind of calculation missed our marks against measured monolayers, each of which was compared at its measured density, or else at the one with the lowest energy per molecule. For 33 layers the change of work function was off by 0.5 to 0.6 eV (69 to 87%, by the functional), mostly too negative, which is about as poor as guessing one value. Only 8 of those were measured from a clean face, and there rev-vdW-DF2 was off by 0.4 eV (56%). The tilts of 22 were off by 23° (109%), mostly too large. The thicknesses of 13 were off by 18%, and the densities of 18 by 19%, both mostly too small. The energies are unchecked. A second, harder search of 55 random layers found a packing over 0.1 eV lower for 3 of them, by up to 0.3 eV (16%). It moved their changes of work function, which depend strongly on the packing, by about 0.14 eV (12%) on average, and by up to 1.6 eV. Finer k-points moved 16 layers' energies by at most 0.02 eV (0.3% on average). The layer is a perfect crystal with at most three molecules in its cell, on a flat face. So small a cell can space the heads unevenly, which overstates a layer's crowding. A real layer has disordered chains, domains and pinholes, and may rebuild the face, as thiolates do on Cu, Ag and Au by binding adatoms. The search started from the stated form of the head, with acidic protons free to move, so another form may be lower. No barrier to forming the layer, or to its falling apart, was calculated. The energies leave out the entropy that a gas loses on binding, and any solvent, so they don't by themselves say which density forms. ", "face": {"name": "bare Ag(111)", "made": "The slab was cut from the bulk crystal, with 4 atomic layers. The lowest 2 are held at the bulk's places. It keeps the lattice constants of r²SCAN+rVV10, and was relaxed again in each layer's own cell."}, "molecule": {"formula": "C₁₁H₂₄S", "smiles": "SCCCCCCCCCCC", "R": "undecyl"}, "equation": "R–SH → RS* + ½ H₂", "notation": "* marks what is on the face, and a negative energy is downhill from the clean face and the gas. A tilt is from the face's normal, and the thickness runs from the clean face's highest atom to each molecule's highest, both other than H, and is averaged over the cell's molecules. The change of work function is that of the vacuum level over the face, against that under the slab.", "layers": [{"molecules_per_nm²": 5.56, "area_per_molecule_Å²": 18.0, "molecules_in_the_cell": 2, "k_points": "6×9", "energy_of_the_equation_per_molecule_eV": {"rev-vdW-DF2": -1.53, "r²SCAN+rVV10": -1.68, "optB88-vdW": -1.92, "BEEF-vdW": -0.95}, "energy_per_area_in_rev-vdW-DF2_eV_per_nm²": -8.5, "change_of_work_function_eV": {"rev-vdW-DF2": -0.94, "r²SCAN+rVV10": -0.85, "optB88-vdW": -0.89, "BEEF-vdW": -0.69}, "work_function_of_the_clean_slab_eV": {"rev-vdW-DF2": 4.77, "r²SCAN+rVV10": 4.53, "optB88-vdW": 4.79, "BEEF-vdW": 4.65}, "tilt_of_each_tail_degrees": [16, 16], "thickness_Å": 15.6, "gauche_bonds_within_the_cell's_tails": 0, "each_molecule's_bonds_to_the_face_Å": ["S–Ag 2.48, S–Ag 2.54, S–Ag 2.62", "S–Ag 2.51, S–Ag 2.63"], "packings_relaxed_with_the_potential": 80, "DFT's_other_packings_above_it_eV_per_molecule": [0.0, 0.07]}, {"molecules_per_nm²": 4.63, "area_per_molecule_Å²": 21.6, "molecules_in_the_cell": 1, "k_points": "10×10", "energy_of_the_equation_per_molecule_eV": {"rev-vdW-DF2": -1.56, "r²SCAN+rVV10": -1.73, "optB88-vdW": -1.95, "BEEF-vdW": -0.98}, "energy_per_area_in_rev-vdW-DF2_eV_per_nm²": -7.2, "change_of_work_function_eV": {"rev-vdW-DF2": -0.62, "r²SCAN+rVV10": -0.52, "optB88-vdW": -0.62, "BEEF-vdW": -0.4}, "work_function_of_the_clean_slab_eV": {"rev-vdW-DF2": 4.77, "r²SCAN+rVV10": 4.53, "optB88-vdW": 4.8, "BEEF-vdW": 4.65}, "tilt_of_each_tail_degrees": [37], "thickness_Å": 13.1, "gauche_bonds_within_the_cell's_tails": 0, "each_molecule's_bonds_to_the_face_Å": ["S–Ag 2.53, S–Ag 2.53"], "packings_relaxed_with_the_potential": 53, "DFT's_other_packings_above_it_eV_per_molecule": [0.02, 0.03]}, {"molecules_per_nm²": 3.97, "area_per_molecule_Å²": 25.2, "molecules_in_the_cell": 2, "k_points": "4×9", "energy_of_the_equation_per_molecule_eV": {"rev-vdW-DF2": -1.55, "r²SCAN+rVV10": -1.73, "optB88-vdW": -1.93, "BEEF-vdW": -0.94}, "energy_per_area_in_rev-vdW-DF2_eV_per_nm²": -6.1, "change_of_work_function_eV": {"rev-vdW-DF2": -0.72, "r²SCAN+rVV10": -0.64, "optB88-vdW": -0.68, "BEEF-vdW": -0.5}, "work_function_of_the_clean_slab_eV": {"rev-vdW-DF2": 4.8, "r²SCAN+rVV10": 4.55, "optB88-vdW": 4.81, "BEEF-vdW": 4.67}, "tilt_of_each_tail_degrees": [48, 48], "thickness_Å": 11.7, "gauche_bonds_within_the_cell's_tails": 0, "each_molecule's_bonds_to_the_face_Å": ["S–Ag 2.54, S–Ag 2.55, S–Ag 2.76", "S–Ag 2.51, S–Ag 2.56"], "packings_relaxed_with_the_potential": 80, "DFT's_other_packings_above_it_eV_per_molecule": [0.01, 0.14]}], "between_the_densities": {"molecules_per_nm²_with_the_lowest_energy_per_molecule": {"rev-vdW-DF2": 4.63, "r²SCAN+rVV10": 3.97, "optB88-vdW": 4.63, "BEEF-vdW": 4.63}, "one_density_is_within_0.05_eV_of_the_lowest_in_every_method": true, "energy_of_each_added_molecule_eV": {"from 3.97 to 4.63 per nm²": {"rev-vdW-DF2": -1.6, "r²SCAN+rVV10": -1.7, "optB88-vdW": -2.1, "BEEF-vdW": -1.2}, "from 4.63 to 5.56 per nm²": {"rev-vdW-DF2": -1.4, "r²SCAN+rVV10": -1.5, "optB88-vdW": -1.7, "BEEF-vdW": -0.8}}, "note": "An added molecule's energy is a small difference between two layers, which magnifies their errors several times."}, "structure_of_one_layer": {"molecules_per_nm²": 4.63, "cell_Å": [[-4.324, 2.496, 0.0], [0.0, -4.993, 0.0], [0.0, 0.0, 42.0]], "atoms_Å": ["Ag -1.44 -0.83 1.00 held", "Ag 0.00 -1.66 3.35 held", "Ag -2.87 0.01 5.71", "Ag -1.41 -0.84 8.15", "Ag -2.88 1.66 1.00 held", "Ag -1.44 0.83 3.35 held", "Ag 0.02 -0.02 5.74", "Ag -2.90 1.69 8.15", "Ag 0.00 -3.33 1.00 held", "Ag -2.88 -1.66 3.35 held", "Ag -1.45 -2.46 5.75", "Ag 0.01 -3.33 7.99", "S -2.25 -4.62 10.21", "C -0.96 -3.60 11.05", "C -1.49 -3.07 12.38", "C -0.50 -2.12 13.05", "C -1.00 -1.59 14.39", "C -0.02 -0.62 15.06", "C -0.52 -0.10 16.41", "C 0.45 0.87 17.09", "C -0.05 1.37 18.44", "C 0.92 2.31 19.15", "C 0.41 2.79 20.51", "C 1.39 3.72 21.22", "H -0.06 -4.22 11.19", "H -0.69 -2.74 10.41", "H -2.44 -2.53 12.20", "H -1.73 -3.91 13.05", "H -0.30 -1.27 12.37", "H 0.47 -2.63 13.19", "H -1.19 -2.44 15.08", "H -1.97 -1.08 14.25", "H 0.96 -1.12 15.20", "H 0.17 0.24 14.38", "H -0.71 -0.95 17.08", "H -1.50 0.40 16.27", "H 1.43 0.37 17.22", "H 0.64 1.73 16.42", "H -1.03 1.87 18.31", "H -0.25 0.50 19.10", "H 1.11 3.19 18.50", "H 1.90 1.81 19.27", "H -0.56 3.30 20.37", "H 0.20 1.91 21.15", "H 0.99 4.06 22.19", "H 2.35 3.22 21.41", "H 1.60 4.62 20.61"]}, "run_times": ["rev-vdW-DF2 relaxation of a molecule in VASP, with the learned potential PET-MAD-S choosing the steps, 2 runs (36 atoms): 299 to 651 s each on 32 vCPUs (AMD EPYC).", "single points of a molecule in VASP, in rev-vdW-DF2, optB88-vdW, BEEF-vdW (36 atoms): 422 s on 32 vCPUs (AMD EPYC).", "single points of a molecule in VASP, in r²SCAN+rVV10 (36 atoms): 440 s on 32 vCPUs (AMD EPYC).", "rev-vdW-DF2 relaxation of a molecule in VASP, with the learned potential PET-MAD-S choosing the steps (2 atoms): 160 s on 8 vCPUs (AMD EPYC).", "single points of a molecule in VASP, in rev-vdW-DF2, optB88-vdW, BEEF-vdW (2 atoms): 206 s on 8 vCPUs (AMD EPYC).", "single points of a molecule in VASP, in r²SCAN+rVV10 (2 atoms): 183 s on 8 vCPUs (AMD EPYC).", "search over packings with the learned potential PET-MAD-S and D3, 2 runs (90 to 98 atoms): 378 to 493 s each on 32 vCPUs (AMD EPYC).", "rev-vdW-DF2 relaxation in VASP, with the learned potential PET-MAD-S choosing the steps, 6 runs (90 to 98 atoms): 3,269 to 7,817 s each on 32 vCPUs (AMD EPYC).", "rev-vdW-DF2 relaxation in VASP, with the learned potential PET-MAD-S choosing the steps, 11 runs (12 to 47 atoms): 358 to 9,296 s each on 16 vCPUs (AMD EPYC, Intel Xeon).", "single points in VASP, in rev-vdW-DF2, optB88-vdW, BEEF-vdW, 3 runs (90 to 98 atoms): 1,418 to 3,005 s each on 32 vCPUs (AMD EPYC, Intel Xeon).", "single points in VASP, in r²SCAN+rVV10, 6 runs (12 to 98 atoms): 1,378 to 4,105 s each on 32 vCPUs (AMD EPYC, Intel Xeon).", "single points in VASP, in rev-vdW-DF2, with spin, 2 runs (90 to 98 atoms): 890 to 1,193 s each on 32 vCPUs (AMD EPYC).", "single points in VASP, in rev-vdW-DF2, optB88-vdW, BEEF-vdW, 5 runs (12 to 47 atoms): 1,936 to 2,822 s each on 16 vCPUs (AMD EPYC, Intel Xeon).", "search over packings with the learned potential PET-MAD-S and D3 (47 atoms): 177 s on 16 vCPUs (AMD EPYC).", "single points in VASP, in rev-vdW-DF2, with spin (47 atoms): 718 s on 16 vCPUs (AMD EPYC)."]}